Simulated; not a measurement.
{"interface": "coincidence interface of Ru(0001) with Al-terminated α-Al2O3(0001)", "series": ["Clean interfaces of Ru(0001) with liners and caps", "Clean interfaces of conductors with Al-terminated α-Al2O3(0001)"], "method": "Plane-wave PAW r²SCAN, at 0 K, with a smooth cutoff centred on 540 eV. The cell is a slab of 164 atoms and 76 Å², with one interface, a dipole correction and 10 Å of vacuum (13 Å in its single points). Its outer faces are bare and free, since a second interface, or a face of the oxide that is held as cut, trades charge with the first across so thin an oxide. The wire, Ru, has its own lattice, and its partner is strained to fit. All atoms were relaxed with 3×3 k-points in the plane and 0.25 eV of Gaussian smearing. The works are from single points with 5×5 k-points and 0.2 eV, extrapolated to no smearing, each with a search for lower electronic states, magnetic ones included. A parted cell has 13 Å of vacuum at its cut and 10 Å between its outer faces, and was shaken and relaxed, with one atom of each slab held. No reconstruction of a bare face was searched for. r²SCAN+rVV10, PBEsol and RPBE are single points on those structures, scaled to their own volumes of Ru.", "search": "The learned potentials PET-MAD-XS and PET-MAD proposed forms of a slab, in four independent searches. They made 120 relaxations and 192 short anneals, over translations of one crystal and over the number of Ru atoms at the interface. DFT's low forms then had 40 anneals of 20 or 40 ps on another learned potential. Those forms include 2 from our other searches of this interface, which had the oxide's back face held as cut, or a thicker oxide. The orientation and the partner's termination were chosen, and not searched. The interface was kept sharp, so mixing and reaction weren't tried. r²SCAN relaxed 14 of the forms. The lowest (on the finer mesh, where several were close), or a more symmetric one within 0.03 eV of it, was given the wire's other layers, shaken and relaxed again. So was its nearest rival, and the choice was made again among those.", "known_errors": "The wire's thickness wasn't tested. A real liner is often amorphous, off its formula or mixed with the wire, and a small cell has no widely spaced misfit dislocations.", "lab_check": "This sort missed its lab check, of works of adhesion. Differences between pairs were off by 1.35 J/m², or 143% of their measured size. Ours was the weakest of the one to three interfaces that we calculated for a pair. Those are at 0 K, and their bare faces can be far more reactive than real ones, while most measurements were made hot.", "doubts": ["Some of these results are doubtful; see the notes after them."], "works": {"about": "The work of adhesion parts the two materials, and leaves a perfect face of Ru. It's also the work of separation. The last work parts the wire itself, and leaves its 12 nearest atoms in the cell on the partner, in the nearest minimum.", "work_of_adhesion_J_m2": {"r²SCAN": 1.55, "r²SCAN+rVV10": 2.06, "PBEsol": 1.58, "RPBE": 0.85}, "work_of_parting_within_the_wire_J_m2": {"r²SCAN": 5.95, "r²SCAN+rVV10": 6.69, "PBEsol": 6.54, "RPBE": 5.11}, "weaker_cut_by_the_works_of_separation_and_of_parting": {"between the materials": ["r²SCAN", "r²SCAN+rVV10", "PBEsol", "RPBE"]}}, "r²SCAN": {"surface_cells_of_wire_and_partner": [3, 1], "angle_between_their_shortest_lattice_vectors_deg": 30.0, "wire_strain_percent": 0, "partner_principal_strains_percent": [-1.6, -1.6], "wire_thickness_A": 12.7, "partner_thickness_A": 7.2, "wire_atoms_in_a_full_layer": 12, "wire_atoms_added_at_the_interface": 0, "wires_outer_layers": [{"atoms": 12, "spacing_from_the_partners_first_layer_A": 1.97}], "pairs_across_the_interface": {"Ru-Al": {"shortest_A": 2.56, "within_3.2_A": {"pairs_per_nm2": 15.8, "mean_A": 2.56}}, "Ru-O": {"shortest_A": 2.45, "within_2.54_A": {"pairs_per_nm2": 15.8, "mean_A": 2.45}}}, "thicknesses": "They're between each material's outermost atoms.", "layers": {"the wire's first layer": {"Ru": {"atoms": 12, "range_of_heights_A": 0.0}}, "the partner's first layer": {"Al": {"atoms": 4, "range_of_heights_A": 0.0}}, "the wire's middle": {"Ru": {"atoms": 12}}, "the partner's middle": {"Al": {"atoms": 8}, "O": {"atoms": 24}}}, "work_functions_of_the_bare_faces_eV": {"wire": 5.0}, "sum_of_the_sizes_of_the_atoms_moments_muB": {"joined, with its bare outer faces": 0.0, "parted between the materials": 0.0, "parted within the wire": 9.0}, "with_more_or_fewer_of_the_wires_atoms": {"about": "These are on the relaxations' mesh, with atoms taken from or given to bulk Ru. The search's slabs have only about 8 Å of the wire, with a free face, and could slide and rebuild.", "lowest_slab_found_by_atoms_added_eV": {"-1": 1.07, "0": 0.0, "+1": 2.29}, "the_likeliest_of_those_with_the_whole_wire_eV": {"-1": 1.12, "0": 0.0}}}, "structure": {"about": "The slab's repeat, relaxed in r²SCAN, in Å. The interface is at z = 15.90, with the wire below it, and x is the wire's [2-1-10].", "cell": [[4.056, 2.342, 0.0], [-4.056, 2.342, 0.0], [0.0, 0.0, 31.809]], "atoms": ["Ru 2.701 1.562 2.260", "Ru 1.348 3.905 2.260", "Ru -0.004 1.562 2.260", "Ru 4.053 2.343 4.305", "Ru 1.349 2.343 4.306", "Ru -1.356 2.343 4.307", "Ru 2.701 1.562 6.443", "Ru 1.349 3.904 6.443", "Ru -0.004 1.562 6.443", "Ru 4.053 2.343 8.585", "Ru 1.349 2.343 8.589", "Ru -1.356 2.343 8.590", "Ru 2.702 1.563 10.723", "Ru 1.347 3.905 10.723", "Ru -0.004 1.560 10.723", "Ru 1.349 2.343 12.856", "Ru -1.356 2.343 12.860", "Ru 4.053 2.343 12.874", "Ru 2.640 1.531 14.918", "Ru 1.406 3.868 14.918", "Ru 0.000 1.630 14.918", "Al 4.053 2.343 16.892", "O 1.416 3.822 17.366", "O 0.034 1.662 17.366", "O 2.596 1.545 17.366", "Al -1.356 2.343 18.283", "Al 1.349 2.343 18.546", "O -1.359 0.886 19.532", "O -0.092 3.069 19.532", "O -2.616 3.074 19.532", "Al 4.053 2.343 20.410", "Al -1.356 2.343 20.853", "O -0.006 1.461 21.738", "O 2.790 1.611 21.738", "O -2.795 1.615 21.738", "Al 1.349 2.343 22.745", "Al 4.053 2.343 23.005", "O 1.278 0.868 23.907", "O 2.662 3.019 23.907", "O 0.107 3.142 23.907", "Al -1.356 2.343 24.097"]}, "notes_on_the_results": {"doubts": ["For the cell that is parted in the wire the DFT code warned of changed_order (in r²SCAN+rVV10), lost_moment (in r²SCAN, r²SCAN+rVV10, PBEsol and RPBE) and unconfirmed_state (in r²SCAN+rVV10)."]}, "run_times": ["r²SCAN relaxation of a bulk crystal, in the DFT code, 2 runs (2 to 30 atoms): 12 to 15 s each on 8 vCPUs (AMD EPYC).", "search for the interface's forms with the learned potentials PET-MAD-XS and PET-MAD, 4 runs (128 atoms): 986 to 1,206 s each on 16 vCPUs (AMD EPYC).", "r²SCAN relaxation, in the DFT code, 12 runs (127 to 164 atoms): 53 to 2,668 s each on 32 vCPUs (AMD EPYC, Intel Xeon).", "anneals by molecular dynamics, and relaxations with a learned potential, and not DFT, 6 runs (127 to 128 atoms): 217 to 795 s each on one shared H100.", "r²SCAN relaxation, in the DFT code, 7 runs (127 to 129 atoms): 12 to 19 s each on one H100.", "r²SCAN single point, in the DFT code, 2 runs (164 atoms): 52 to 303 s each on one H100.", "r²SCAN+rVV10 relaxation of a bulk crystal, in the DFT code (2 atoms): 15 s on 8 vCPUs (AMD EPYC).", "r²SCAN+rVV10 single point, in the DFT code, 2 runs (164 atoms): 48 to 332 s each on one H100.", "PBEsol relaxation of a bulk crystal, in the DFT code (2 atoms): 14 s on 8 vCPUs (AMD EPYC).", "PBEsol single point, in the DFT code, 2 runs (164 atoms): 28 to 93 s each on one H100.", "RPBE relaxation of a bulk crystal, in the DFT code (2 atoms): 10 s on 8 vCPUs (AMD EPYC).", "RPBE single point, in the DFT code, 2 runs (164 atoms): 26 to 223 s each on one H100.", "r²SCAN single point, in the DFT code, 2 runs (164 atoms): 1,158 to 9,247 s each on 32 vCPUs (Intel Xeon).", "r²SCAN+rVV10 single point, in the DFT code (164 atoms): 1,383 s on 32 vCPUs (Intel Xeon).", "PBEsol single point, in the DFT code (164 atoms): 521 s on 32 vCPUs (Intel Xeon).", "RPBE single point, in the DFT code (164 atoms): 470 s on 32 vCPUs (Intel Xeon)."]}